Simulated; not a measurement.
{"formula": "RaAl2Si2O8", "space_group": "P-3", "property": "effective masses", "method": {"name": "r²SCAN without spin–orbit coupling or phonons, as the bare bands' conductivity masses, averaged over each edge's carriers at 300 K", "program": "The DFT code and BoltzTraP2 26.3.1"}, "notes": ["A carrier's mass is the harmonic mean over directions.", "The distance to the next band is the least at one k-point, among the states within 0.1 eV of the edge.", "Coordinates of k are in the reciprocal axes of the conventional cell.", "The remaining notes are on the crystal's structure and ground state.", "Nearly all the compounds of Ra from which the hull is built are copies of like elements' compounds, so a missing competing phase is likelier than usual.", "The gap in r²SCAN is typically 20 to 30% too narrow, by our tests."], "caution": "Some of these results are doubtful; see the notes after them.", "values": {"electron_mass_mₑ": 0.48, "electron_density_of_states_mass_mₑ": 0.47, "effective_density_of_conduction_states_at_300_K_per_cm3": 8.2e+18, "conduction_bottom_at": "Γ", "distance_to_the_next_conduction_band_eV": 2.09, "hole_mass_mₑ": 5.8, "hole_masses_by_direction_mₑ": {"in the ab plane": 18, "along c": 2.5}, "hole_density_of_states_mass_mₑ": 15, "effective_density_of_valence_states_at_300_K_per_cm3": 1.4e+21, "valence_top_at": "near k = (0.11, 0.06, 0.44)", "distance_to_the_next_valence_band_eV": 0.0}, "structure": {"cell": {"a": 5.35, "c": 7.894}, "sites": [["Ra", "1a", 0, 0, 0], ["Al", "2d", "1/3", "2/3", 0.297], ["Si", "2d", "1/3", "2/3", 0.7141], ["O", "2d", "1/3", "2/3", 0.5128], ["O", "6g", 0.0108, 0.4579, 0.7908]], "relaxed_in": "r²SCAN", "starting_structure": "a guess, made by putting other elements into another crystal's structure, with its cell estimated from like compounds, by learned potentials and a fit to DFT's volumes"}, "ground_state": {"method": "r²SCAN", "program": "dft", "energy_above_hull_meV_per_atom": 0, "magnetic_order": "none"}, "notes_on_the_results": {"on_the_method": {"known_error": "We have no test on bands as narrow as its holes', whose masses depend strongly on the functional, and whose real carriers often hop as small polarons, while in our tests the electrons' masses of 12 semiconductors were 8% off HSE06's."}}, "run_times": {"this_property": ["r²SCAN single point with band energies, 2 runs (13 atoms, 48 k-points): 18 s (bands at 1 k-point) and 33 s (bands at 52 k-points) on 4 vCPUs (Intel Xeon).", "r²SCAN single point with band energies, 4 runs (13 atoms, 48 k-points): from 14 s (bands at 320 k-points) to 28 s (bands at 294 k-points) on 16 vCPUs (Intel Xeon), summing to 77 s.", "BoltzTraP2, band interpolation and Boltzmann transport (13 atoms, 7 bands, 486 irreducible k-points): 8 s on 4 vCPUs (AMD EPYC).", "Together these used 24 vCPU-minutes."]}}